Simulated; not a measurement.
{"material": "A monolayer of SnSe, of SnS's type, at +4% strain along x (with y held), with 180° walls", "series": ["180° walls in a monolayer of SnSe: the strain along x (with y held) changes"], "method": "Plane-wave PAW DFT in VASP, with static nuclei and no spin or spin–orbit coupling, for a free-standing layer. The layer's type of structure is assumed, and it may never have been made in that form. Stripes of the two polarities, with two uncharged walls along the first lattice vector, are relaxed in r²SCAN+rVV10, PBEsol and LDA, each on its own uniform layer's lattice, at 400 eV and 8×1 k-points in the wider cell. The starts aren't shaken, so a wall may be at a minimum or at the top of its barrier to motion, and no reconstruction was searched for. The FFT grids are set by hand, so that compared runs share them, and VASP warns wherever one is under its accurate size.", "definitions": "The layer has two puckered planes, in a rectangular cell of 4 atoms. Its polar shift is the metals' along x (armchair), against the chalcogens that they face across the layer. A wall's energy is half the stripes' over the uniform layer's in the same cell, per length, and is negative if stripes are preferred. It's a lone wall's only where the stripes reach nearly the whole uniform shift. Its width is twice the uniform shift over the steepest gradient between rows, and so can't be much under their spacing.", "known_errors": ["These walls weren't checked against measurements. Their energy follows the depth of the polar well, which differs widely between the methods."], "doubts": ["Some of these results are doubtful; see the notes after them."], "walls that start on a row with an upper metal, in a period of 6 cells": {"the_stripes_vanish_in": ["PBEsol", "LDA"], "energy_of_a_wall_meV_per_A": {"r²SCAN+rVV10": 74.46}, "share_of_the_uniform_shift_that_the_stripes_reach": {"r²SCAN+rVV10": 0.99}, "r²SCAN+rVV10": {"distance_between_walls_A": 12.5, "polar_shift_of_each_row_A": [0.0, 0.338, 0.456, 0.465, 0.456, 0.338, 0.0, -0.338, -0.456, -0.465, -0.456, -0.338], "polar_shift_with_no_walls_A": 0.472}}, "walls that start on a row with an upper metal, in a period of 10 cells": {"energy_of_a_wall_meV_per_A": {"r²SCAN+rVV10": 74.73, "PBEsol": 15.36, "LDA": 14.87}, "width_A": {"r²SCAN+rVV10": 5.8}, "share_of_the_uniform_shift_that_the_stripes_reach": {"r²SCAN+rVV10": 0.99, "PBEsol": 0.84, "LDA": 0.8}, "r²SCAN+rVV10": {"distance_between_walls_A": 20.9, "polar_shift_of_each_row_A": [0.0, 0.342, 0.46, 0.469, 0.468, 0.469, 0.468, 0.469, 0.46, 0.342, 0.0, -0.342, -0.46, -0.469, -0.468, -0.469, -0.468, -0.469, -0.46, -0.342], "polar_shift_with_no_walls_A": 0.472}}, "walls that start between two rows, in a period of 6 cells": {"the_stripes_vanish_in": ["PBEsol", "LDA"], "energy_of_a_wall_meV_per_A": {"r²SCAN+rVV10": 73.65}, "share_of_the_uniform_shift_that_the_stripes_reach": {"r²SCAN+rVV10": 0.99}, "r²SCAN+rVV10": {"distance_between_walls_A": 12.5, "polar_shift_of_each_row_A": [-0.251, 0.251, 0.378, 0.467, 0.467, 0.378, 0.251, -0.251, -0.378, -0.467, -0.467, -0.378], "polar_shift_with_no_walls_A": 0.472}}, "walls that start between two rows, in a period of 10 cells": {"energy_of_a_wall_meV_per_A": {"r²SCAN+rVV10": 73.98, "PBEsol": 15.36, "LDA": 14.87}, "width_A": {"r²SCAN+rVV10": 4.1}, "share_of_the_uniform_shift_that_the_stripes_reach": {"r²SCAN+rVV10": 1.01, "PBEsol": 0.84, "LDA": 0.79}, "r²SCAN+rVV10": {"distance_between_walls_A": 20.9, "polar_shift_of_each_row_A": [-0.251, 0.251, 0.384, 0.476, 0.467, 0.471, 0.471, 0.467, 0.476, 0.384, 0.251, -0.251, -0.384, -0.476, -0.467, -0.471, -0.471, -0.467, -0.476, -0.384], "polar_shift_with_no_walls_A": 0.472}}, "lower_wall_in_the_wider_stripes": {"r²SCAN+rVV10": "between two rows", "PBEsol": "too close to tell", "LDA": "too close to tell"}, "methods_agree_on_its_energy's_sign": "yes", "r²SCAN+rVV10_structure_of_the_wider_stripes_with_walls_between_two_rows": {"cell_A": [[4.6606, 0.0, 0.0], [0.0, 41.7578, 0.0], [0.0, 0.0, 17.0]], "fractional_positions": {"Sn": "0.9820 0.9991 0.5820; 0.6087 0.0509 0.4180; 0.1363 0.1000 0.5821; 0.6605 0.1506 0.4139; 0.1643 0.2000 0.5842; 0.6658 0.2503 0.4143; 0.1658 0.2997 0.5857; 0.6643 0.3500 0.4158; 0.1605 0.3994 0.5861; 0.6363 0.4500 0.4179; 0.1087 0.4991 0.5820; 0.4820 0.5509 0.4180; 0.9544 0.6000 0.5821; 0.4303 0.6506 0.4139; 0.9264 0.7000 0.5842; 0.4250 0.7503 0.4143; 0.9250 0.7997 0.5857; 0.4264 0.8500 0.4158; 0.9303 0.8994 0.5861; 0.4544 0.9500 0.4179", "Se": "0.5549 0.0501 0.5738; 0.0358 0.9999 0.4262; 0.5583 0.1497 0.5697; 0.0539 0.0995 0.4259; 0.5647 0.2499 0.5705; 0.0642 0.2002 0.4279; 0.5642 0.3498 0.5721; 0.0647 0.3001 0.4295; 0.5539 0.4505 0.5741; 0.0583 0.4003 0.4303; 0.5358 0.5501 0.5738; 0.0549 0.4999 0.4262; 0.5325 0.6497 0.5697; 0.0368 0.5995 0.4259; 0.5260 0.7499 0.5705; 0.0266 0.7002 0.4279; 0.5266 0.8498 0.5721; 0.0260 0.8001 0.4295; 0.5368 0.9505 0.5741; 0.0325 0.9003 0.4303"}}, "notes_on_the_results": {"doubts": ["In PBEsol and LDA even the wider stripes stay under 90% of the uniform shift, so the walls overlap. Their energy then isn't a lone wall's, and no width is given."]}, "run_times": ["r²SCAN+rVV10 relaxation in VASP, 5 runs (4 atoms): 219 to 686 s each on 16 vCPUs (AMD EPYC, Intel Xeon).", "r²SCAN+rVV10 relaxation in VASP, 9 runs (24 to 40 atoms): 362 to 8,993 s each on 32 vCPUs (AMD EPYC, Intel Xeon).", "PBEsol relaxation in VASP, 3 runs (4 atoms): 68 to 405 s each on 8 vCPUs (AMD EPYC, Intel Xeon).", "PBEsol relaxation in VASP (4 atoms): 432 s on 16 vCPUs (AMD EPYC).", "PBEsol relaxation in VASP, 9 runs (24 to 40 atoms): 187 to 1,889 s each on 32 vCPUs (AMD EPYC, Intel Xeon).", "LDA relaxation in VASP, 3 runs (4 atoms): 128 to 446 s each on 8 vCPUs (AMD EPYC).", "LDA relaxation in VASP (4 atoms): 326 s on 16 vCPUs (AMD EPYC).", "LDA relaxation in VASP, 8 runs (24 to 40 atoms): 166 to 1,981 s each on 32 vCPUs (AMD EPYC, Intel Xeon)."]}